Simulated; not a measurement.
{"what": "Loss of a proton from Mo(VI) with 1 × chloride, at a net charge of −1", "ligand": {"name": "chloride", "as_a_neutral_molecule": "HCl", "SMILES_without_its_movable_protons,_and_with_its_donors_numbered": "[Cl-:1]"}, "about": "An equilibrium in water at 25 °C and infinite dilution, of the sort that decides what wet etches, cleans and polishes dissolve and keep in solution. A complex here has one central atom, and is given in its lowest form found, with whatever number of bound waters that has. Ions and ligands are crossed to fill series, so many of these species would really precipitate, polymerise or react further, or form too slowly to be seen, and none of that is considered.", "series": ["Loss of a proton from M(VI) with 1 × chloride, at a net charge of −1", "Loss of a proton from Mo(VI) with 1 × L, at a net charge of −1", "Loss of a proton from Mo(VI) with n × chloride, at a net charge of −1", "Loss of a proton from Mo(VI) with 1 × chloride, at a net charge of q"], "method": "The learned potential OrbMol-v2, with a cheap continuum and corrections from DFT, searched the number of bound waters, the donors, the protons' places, the shape and the conformation. The lowest forms were then relaxed in B3LYP-D4 by PySCF, in C-PCM water with SMD's radii, with def2-SVP on H to F, def2-TZVP on heavier atoms (less the main groups' f functions), and diffuse functions on N, chalcogens and halogens.", "no_result": "No stable form of Mo(VI) with 1 × chloride, at a net charge of −2, was found. As DFT relaxed it: in 13 attempts, a ligand came off the centre. That doesn't show that there is none.", "run_times": ["a search by a learned potential (OrbMol-v2, with a cheap continuum), with single points by B3LYP-D4 in C-PCM water in PySCF, 3 runs (3 to 14 atoms): 18 to 107 s each on 8 vCPUs (AMD EPYC, Intel Xeon).", "relaxation of the likeliest forms by B3LYP-D4 in C-PCM water, in PySCF, 4 runs (10 to 11 atoms): 75 to 217 s each on 8 vCPUs (AMD EPYC, Intel Xeon).", "a search by a learned potential (OrbMol-v2, with a cheap continuum), with single points and forces by B3LYP-D4 in C-PCM water in PySCF, 2 runs (13 to 14 atoms): 152 to 182 s each on 8 vCPUs (AMD EPYC).", "relaxation of the likeliest forms by B3LYP-D4 in C-PCM water, in PySCF, 4 runs (3 to 8 atoms): 17 to 138 s each on 4 vCPUs (AMD EPYC).", "a search by a learned potential (OrbMol-v2, with a cheap continuum and a closed-shell stand-in for the centre), with single points and forces by B3LYP-D4 in C-PCM water in PySCF, 3 runs (13 to 14 atoms): 89 to 173 s each on 8 vCPUs (AMD EPYC).", "vibrations by B3LYP-D4 in C-PCM water, in PySCF, 4 runs (3 to 11 atoms): 5 to 408 s each on 4 vCPUs (AMD EPYC).", "def2-TZVPD single points in PySCF, in four functionals in SMD water, and in ωB97M-V also in C-PCM and a vacuum, 6 runs (3 to 11 atoms): 11 to 457 s each on 4 vCPUs (AMD EPYC).", "a search for forms with more bound waters by a learned potential (OrbMol-v2, with a cheap continuum), with single points by B3LYP-D4 in C-PCM water in PySCF (14 atoms): 44 s on 8 vCPUs (AMD EPYC).", "a search of outer waters by a learned potential (OrbMol-v2, with a cheap continuum), 2 runs (41 to 47 atoms): 334 to 843 s each on 32 vCPUs (AMD EPYC, Intel Xeon).", "relaxation with outer waters by B3LYP-D4 in C-PCM water, in PySCF, 4 runs (41 to 47 atoms): 806 to 1,497 s each on 16 vCPUs (AMD EPYC, Intel Xeon).", "a search of outer waters by a learned potential (OrbMol-v2, with a cheap continuum), with a closed-shell stand-in for the centre, 2 runs (41 to 47 atoms): 745 to 787 s each on 32 vCPUs (AMD EPYC, Intel Xeon).", "def2-TZVPD single points in PySCF, in three functionals in SMD water, 2 runs (41 to 47 atoms): 797 to 956 s each on 16 vCPUs (AMD EPYC, Intel Xeon).", "vibrations with outer waters by B3LYP-D4 in C-PCM water, in PySCF (41 atoms): 1,468 s on 32 vCPUs (AMD EPYC)."]}